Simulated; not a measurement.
{"material": "amorphous Si₈₀Al₂₀ oxide", "family": "silicate, aluminate and oxynitride glasses", "design": {"Al": 20, "Mg": 0, "Sr": 0, "La": 0, "Y": 0, "Sc": 0, "Ta": 0, "Ti": 0, "nitrogen": 0}, "nominal_atomic_percent": {"Si": 27.59, "Al": 6.9, "O": 65.52}, "method": "One small cell of this glass, which a learned potential quenched from the melt. r²SCAN in the DFT code relaxed the atoms without spin, in a cell whose volume the potential had set, and HSE06 was run on the result. A gap lies between a cell's highest filled and lowest empty levels at Γ, so tail and defect states count. The formation energy is from the elements' crystals and O₂ and N₂ molecules, with no correction. The quench is many orders of magnitude faster than any real melt's, and the glass has no hydrogen or pores, so a deposited film may be denser or lighter. This composition may crystallise or unmix when it is really melted.", "check_against_measurements": "None of these values has been checked against measurements.", "atoms_in_the_cell": {"Al": 6, "O": 53, "Si": 22}, "shows_crystalline_order": false, "formation_energy_ev_per_atom": -2.929, "r2scan_gap_ev": 4.684, "hse06_gap_ev": 5.762, "relaxation": {"converged": true, "steps": 6, "energy_change_ev": -0.081, "largest_force_left_ev_per_angstrom": 0.051}, "structure_from_the_learned_potential": {"cubic_cell_side_angstrom": 10.623, "positions_angstrom": {"Al": [[5.367, 6.262, 10.046], [0.465, 2.635, 8.592], [1.231, 5.1, 6.845], [1.489, 3.216, 0.77], [2.107, 10.426, 9.456], [6.799, 7.288, 1.972]], "O": [[2.438, 5.476, 5.693], [9.797, 1.66, 2.612], [6.154, 2.435, 4.488], [9.681, 3.775, 4.185], [1.231, 5.948, 8.393], [5.232, 3.449, 2.284], [6.528, 0.949, 6.644], [3.812, 8.819, 6.712], [3.491, 5.247, 3.273], [1.644, 3.407, 7.443], [5.845, 3.464, 6.849], [1.186, 2.035, 4.275], [1.778, 1.322, 8.584], [1.017, 9.423, 10.241], [4.102, 2.64, 8.522], [8.456, 7.728, 2.337], [3.214, 7.658, 4.438], [3.667, 1.817, 3.647], [8.269, 2.835, 6.064], [4.663, 7.51, 9.069], [3.647, 9.943, 9.027], [9.508, 7.875, 10.554], [4.938, 9.686, 4.417], [7.915, 0.315, 8.855], [3.032, 3.782, 1.062], [7.079, 6.72, 0.171], [6.041, 9.373, 7.971], [7.743, 5.23, 5.344], [9.581, 8.459, 4.563], [0.72, 3.824, 9.882], [6.479, 6.107, 3.181], [5.772, 0.768, 2.544], [0.002, 6.374, 3.169], [3.103, 1.669, 6.187], [0.779, 1.619, 0.57], [7.462, 9.962, 4.004], [0.248, 8.683, 2.105], [6.793, 2.64, 9.154], [8.713, 2.071, 0.215], [9.411, 5.645, 9.442], [8.272, 9.625, 6.546], [9.497, 10.365, 0.751], [9.464, 2.307, 8.396], [5.932, 8.78, 2.103], [4.743, 5.829, 0.993], [2.479, 10.257, 4.787], [5.062, 5.951, 5.331], [10.177, 4.787, 6.483], [7.081, 7.679, 5.281], [5.477, 4.877, 9.065], [9.076, 5.4, 1.283], [0.537, 3.865, 2.212], [0.85, 5.895, 0.581]], "Si": [[4.144, 4.627, 1.892], [10.412, 9.057, 0.579], [0.001, 2.754, 3.435], [6.58, 6.206, 4.771], [5.571, 3.442, 8.437], [3.61, 9.08, 5.113], [8.201, 1.858, 9.296], [2.587, 1.261, 4.688], [8.706, 6.466, 0.053], [2.835, 2.273, 7.63], [4.528, 8.848, 8.208], [3.546, 6.062, 4.688], [9.861, 7.847, 3.084], [8.095, 8.926, 5.092], [7.194, 10.376, 7.516], [6.715, 2.414, 5.985], [10.577, 5.423, 1.886], [6.019, 9.923, 3.219], [0.409, 5.462, 9.656], [8.981, 4.224, 5.59], [9.852, 1.269, 1.038], [5.212, 2.14, 3.216]]}}, "structure_relaxed_by_dft": {"cubic_cell_side_angstrom": 10.623, "positions_angstrom": {"Al": [[5.363, 6.267, 10.045], [0.465, 2.634, 8.599], [1.24, 5.118, 6.845], [1.468, 3.23, 0.77], [2.106, 10.401, 9.438], [6.824, 7.303, 1.997]], "O": [[2.45, 5.48, 5.691], [9.769, 1.664, 2.622], [6.159, 2.445, 4.485], [9.705, 3.768, 4.219], [1.243, 5.955, 8.403], [5.222, 3.437, 2.276], [6.534, 0.964, 6.65], [3.803, 8.78, 6.697], [3.494, 5.243, 3.265], [1.637, 3.4, 7.442], [5.819, 3.48, 6.825], [1.195, 2.015, 4.256], [1.787, 1.326, 8.603], [1.013, 9.432, 10.248], [4.1, 2.664, 8.519], [8.475, 7.753, 2.363], [3.236, 7.656, 4.414], [3.681, 1.804, 3.657], [8.262, 2.853, 6.09], [4.655, 7.514, 9.072], [3.64, 9.95, 8.982], [9.523, 7.871, 10.562], [4.948, 9.707, 4.439], [7.906, 0.296, 8.843], [3.018, 3.764, 1.066], [7.082, 6.729, 0.187], [6.031, 9.367, 7.931], [7.761, 5.243, 5.324], [9.608, 8.475, 4.582], [0.715, 3.833, 9.877], [6.481, 6.083, 3.154], [5.779, 0.763, 2.539], [0.014, 6.383, 3.193], [3.092, 1.658, 6.191], [0.732, 1.642, 0.574], [7.476, 9.975, 4.005], [0.268, 8.68, 2.113], [6.799, 2.63, 9.105], [8.662, 2.05, 0.221], [9.414, 5.653, 9.452], [8.271, 9.622, 6.538], [9.482, 10.357, 0.778], [9.473, 2.273, 8.421], [5.925, 8.768, 2.135], [4.703, 5.807, 0.963], [2.473, 10.239, 4.785], [5.077, 5.949, 5.318], [10.174, 4.789, 6.514], [7.08, 7.689, 5.218], [5.501, 4.88, 9.06], [9.072, 5.425, 1.304], [0.52, 3.871, 2.218], [0.85, 5.892, 0.589]], "Si": [[4.139, 4.618, 1.89], [10.408, 9.052, 0.603], [10.619, 2.747, 3.446], [6.585, 6.207, 4.741], [5.578, 3.455, 8.421], [3.624, 9.069, 5.102], [8.187, 1.831, 9.295], [2.597, 1.236, 4.686], [8.704, 6.468, 0.062], [2.839, 2.28, 7.626], [4.528, 8.837, 8.181], [3.564, 6.063, 4.679], [9.876, 7.863, 3.106], [8.105, 8.93, 5.08], [7.19, 10.369, 7.494], [6.705, 2.422, 5.985], [10.572, 5.444, 1.901], [6.029, 9.925, 3.231], [0.413, 5.476, 9.658], [8.978, 4.232, 5.609], [9.812, 1.27, 1.047], [5.224, 2.129, 3.212]]}}, "run_times": ["a learned potential's quench at 7 K/ps in LAMMPS, 4 melts to a run, 4 runs (400 to 403 atoms): 3,027 to 3,171 s each on 4 vCPUs (Intel Xeon).", "a learned potential's quench of 6 small cells in LAMMPS (81 atoms): 223 s on 4 vCPUs (Intel Xeon).", "r²SCAN relaxation, 6 runs (79 to 81 atoms): 27 to 42 s each on 16 vCPUs (Intel Xeon).", "r²SCAN single point, 6 runs (79 to 81 atoms): 6 to 14 s each on 16 vCPUs (AMD EPYC, Intel Xeon).", "HSE06 single point, 6 runs (79 to 81 atoms): 13 to 36 s each on 16 vCPUs (AMD EPYC, Intel Xeon)."]}